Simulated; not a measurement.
{"property": "nucleation of a metal on a surface: a small cluster, flat against heaped", "metal": "Sn", "atoms": 3, "substrate": "a free monolayer of MoS₂, with one top S in 16 missing", "series": ["Sn clusters on a free monolayer of MoS₂, with one top S in 16 missing, by the number of atoms", "Clusters of 3 atoms on a free monolayer of MoS₂, with one top S in 16 missing, by the metal", "Clusters of 3 Sn atoms, by the substrate"], "slab": "The sheet has the bulk crystal's lattice, and one atom is held so that it can't drift. Its cell has 47 atoms.", "method": "Plane-wave PAW DFT, with a dipole correction, a 2×2 k-mesh and 0.03 eV of Gaussian smearing, from which the energies are extrapolated to none. r²SCAN+rVV10 (cutoff 450 eV) chose the structures. PBEsol (420 eV) and rev-vdW-DF2 (420 eV) relaxed those again wherever they give a value, with no wider search. All are on r²SCAN+rVV10's lattice. In the DFT code each final energy had a search for lower electronic states with collinear spins, which doesn't try every magnetic order. There is no spin–orbit, zero-point or thermal term, and no vibrations were calculated. The free atom is in each method's lowest state, which needn't be the real atom's.", "search": "The learned potentials PET-MAD-S v1.6.0 and PET-OMat-S v1.0.0 (with D3) and a third one relaxed 370 random, grown and altered starts, and any that split or came within 4.3 Å of its periodic image was dropped. r²SCAN+rVV10 at 450 eV on a 1×1 k-mesh shifted off Γ began to relax 15 of their low structures, and went on with 7, of which 3 had the full settings. A potential also chose some of the relaxations' steps, but every structure here ends on DFT's own forces (at most 0.06 eV/Å, or 0.08 in the other relaxed methods).", "definitions": "A cluster is heaped if an atom sits on top of others, or stands over 1.2 Å above one and clearly further from the slab, so an upright one counts. Any other is called flat, and can be tilted, puckered or even three-dimensional. Either may be a saddle. One under which a bond of the slab has parted counts apart, as reacted. Reactions, alloying and defects weren't searched for. But for their difference, the energies are of the lower of flat and heaped, and a positive binding is a gain.", "known_errors": "This method missed our own marks against measurements. In r²SCAN+rVV10, dimers' binding on metals had a median error of 47% (0.09 eV; always guessing the measured median gives 34%), too strong in 6 of 14, with the right sign in 10 of 11 changes over 0.1 eV. Lone atoms' binding, nearly all on metals, had a median error of 26% (0.53 eV; always guessing the measured median gives 15%), too strong in 21 of 26, with the right sign in 48 of 62 changes over 0.1 eV. Whether the flat cluster of six is the lower gave the observed wetting in 50 of 59 pairs, and wrongly said 'wets' in 9 and 'does not wet' in 0, while guessing that metals alone are wetted gets 50. No nitride, silica or passivated face was among these. A search of twice the effort from another seed, on 25 random pairs of this sort, ended over 0.1 eV lower for 8 of 129 structures and as much higher for 1 (by at most 1.2 eV, or 11% of that one's binding against free atoms). It found 6 forms that the first hadn't, and missed 3. With a denser mesh (and a metal one layer thicker) or a wider sheet, the binding per atom of 12 clusters of four against free atoms moved by at most 0.09 eV (2%). Heaped less flat moved by at most 0.11 eV (10% of its mean size), but for one case whose new search missed the lowest heap, by 2.0 eV.", "doubts": ["The lone adatom sits in the cell's one vacancy, so a binding against lone adatoms or smaller clusters sets one cluster on one vacancy against parts that each have their own. It's far weaker than the binding of an atom that arrives over the perfect sheet, and a negative value doesn't mean that the atoms repel.", "Some of these results are doubtful; see the notes after them."], "note": "Its flat form's atoms differ in height by 1.8 Å, so that form isn't a level layer.", "energies_eV": {"heaped less flat, for the whole cluster (positive if flat is lower)": {"r²SCAN+rVV10": 0.28, "PBEsol": 0.42, "rev-vdW-DF2": 0.36}, "binding per atom, against lone adatoms": {"r²SCAN+rVV10": -0.52, "PBEsol": -0.43, "rev-vdW-DF2": -0.45}, "binding of the last atom, against a lone adatom": {"r²SCAN+rVV10": -0.9, "PBEsol": -0.9, "rev-vdW-DF2": -0.78}, "binding per atom, against free atoms": {"r²SCAN+rVV10": 2.93, "PBEsol": 3.17, "rev-vdW-DF2": 2.9}}, "agreement_on_the_sign": {"heaped less flat, for the whole cluster (positive if flat is lower)": "all 3 methods agree", "binding per atom, against lone adatoms": "all 3 methods agree"}, "structures_in_r²SCAN+rVV10": {"surface_cell_ang": [[12.69, 0.0], [-6.35, 10.99]], "flat": {"shape": "planar", "raised_atoms": 0, "distances_between_neighbours_ang": [2.94, 2.99, 2.99], "each_atom's_nearest_in_the_slab_ang": ["S 2.60", "Mo 2.74, Mo 2.82, Mo 2.82", "S 2.60"], "heights_over_the_clean_slab's_highest_atom_but_H_ang": [2.36, 0.52, 2.36], "largest_move_of_a_slab_atom_but_H_ang": 0.17, "bader_charge_e": 0.86, "atoms'_Hirshfeld_moments_muB": [0.0, 0.0, 0.0], "moment_of_the_cell_muB": 0.0, "highest_filled_and_lowest_empty_level_on_the_mesh_from_the_vacuum_eV": [-4.77, -3.65], "binding_within_the_cluster_lifted_off_and_frozen_eV": 5.5, "binding_of_that_frozen_cluster_to_the_slab_eV": 3.3, "distance_to_its_periodic_image_ang": 9.8, "atoms_from_its_middle_ang": ["Sn 1.27 0.96 0.61", "Sn -1.07 0.62 -1.22", "Sn -0.20 -1.58 0.61"], "nearest_slab_atoms_ang": ["S 0.58 -2.17 -1.80", "S 2.17 0.58 -1.80", "Mo -2.65 1.53 -3.27", "Mo -1.03 -1.28 -3.32", "Mo 0.59 1.53 -3.32", "S -2.63 3.38 -1.75", "S -4.24 0.58 -1.75", "S 0.57 3.38 -1.79", "S -2.64 -2.19 -1.79"]}, "heaped": {"shape": "planar", "raised_atoms": 1, "distances_between_neighbours_ang": [2.77, 2.89, 3.45], "each_atom's_nearest_in_the_slab_ang": ["S 4.39", "Mo 2.77, Mo 2.79, Mo 2.79", "S 2.76, S 2.76"], "heights_over_the_clean_slab's_highest_atom_but_H_ang": [3.22, 0.47, 2.22], "largest_move_of_a_slab_atom_but_H_ang": 0.14, "bader_charge_e": 0.84, "atoms'_Hirshfeld_moments_muB": [0.8, 0.1, 0.4], "moment_of_the_cell_muB": 2.0, "highest_filled_and_lowest_empty_level_on_the_mesh_from_the_vacuum_eV": [-4.88, -4.4], "binding_within_the_cluster_lifted_off_and_frozen_eV": 5.33, "binding_of_that_frozen_cluster_to_the_slab_eV": 3.2, "distance_to_its_periodic_image_ang": 10.4, "atoms_from_its_middle_ang": ["Sn 0.71 0.41 1.25", "Sn 0.93 0.54 -1.50", "Sn -1.64 -0.95 0.25"], "nearest_slab_atoms_ang": ["S -0.66 -2.20 -2.01", "S -2.24 0.53 -2.01", "Mo 2.53 1.46 -3.57", "Mo -0.69 1.49 -3.56", "Mo 0.94 -1.34 -3.56", "S 4.09 0.52 -2.00", "S 2.49 3.28 -2.00", "S -0.67 3.30 -1.99", "S 2.52 -2.23 -1.99"]}}, "lone_adatom": {"binding_against_the_free_atom_eV": {"r²SCAN+rVV10": 3.46, "PBEsol": 3.6, "rev-vdW-DF2": 3.35}, "in_r²SCAN+rVV10": {"each_atom's_nearest_in_the_slab_ang": ["Mo 2.99, Mo 2.99, Mo 2.99, S 3.22, S 3.22, S 3.22"], "heights_over_the_clean_slab's_highest_atom_but_H_ang": [0.73], "largest_move_of_a_slab_atom_but_H_ang": 0.08, "bader_charge_e": 0.51, "atoms'_Hirshfeld_moments_muB": [0.2], "moment_of_the_cell_muB": 2.0, "highest_filled_and_lowest_empty_level_on_the_mesh_from_the_vacuum_eV": [-5.59, -5.0]}}, "free_atom's_unpaired_electrons": {"r²SCAN+rVV10": 2.0, "PBEsol": 2.0, "rev-vdW-DF2": 2.0, "HSE06+D3(BJ)": 2.0}, "clean_slab_in_r²SCAN+rVV10": {"band_edges_from_the_vacuum_on_a_3x3_mesh_through_Gamma_eV": [-6.02, -4.85]}, "other_runs": "Those of the lone adatom, the clean slab and the other references are in this pair's record of two atoms, and each smaller cluster's in its own.", "notes_on_the_results": {"doubts": ["The program questioned the state or energy of the free atom in PBEsol (fractionally_occupied_shell) and the free atom in rev-vdW-DF2 (fractionally_occupied_shell)."]}, "run_times": ["relaxations with a learned potential, and not DFT, 4 runs (50 atoms): 1 to 12 s each on one shared H100.", "search for a cluster's structures on the learned potential PET-MAD-S v1.6.0 (50 atoms): 256 s on 8 vCPUs (AMD EPYC).", "search for a cluster's structures on the learned potential PET-OMat-S v1.0.0 (50 atoms): 167 s on 8 vCPUs (AMD EPYC).", "r²SCAN+rVV10 points of a first look at a cluster, in the DFT code, 6 runs (50 atoms): 55 to 124 s each on 8 vCPUs (AMD EPYC, AMD EPYC 9755).", "r²SCAN+rVV10 points of a first look at a cluster (first steps chosen on PET-MAD-S v1.6.0, corrected to them), in the DFT code, 4 runs (50 atoms): 59 to 116 s each on 8 vCPUs (AMD EPYC, AMD EPYC 9755, Intel Xeon).", "r²SCAN+rVV10 points of a first look at a cluster (first steps chosen on PET-OMat-S v1.0.0, corrected to them), in the DFT code, 5 runs (50 atoms): 58 to 114 s each on 8 vCPUs (AMD EPYC, AMD EPYC 9755).", "r²SCAN+rVV10 points that relax a cluster (first steps chosen on PET-OMat-S v1.0.0, corrected to them), in the DFT code, 3 runs (50 atoms): 50 to 417 s each on 8 vCPUs (Intel Xeon).", "r²SCAN+rVV10 points that relax a cluster (first steps chosen on PET-MAD-S v1.6.0, corrected to them), in the DFT code, 2 runs (50 atoms): 64 to 87 s each on 8 vCPUs (Intel Xeon).", "r²SCAN+rVV10 points that relax a cluster, in the DFT code, 2 runs (50 atoms): 112 to 124 s each on 8 vCPUs (Intel Xeon).", "r²SCAN+rVV10 points that relax a cluster, with the search for lower states (first steps chosen on PET-OMat-S v1.0.0, corrected to them), in the DFT code, 2 runs (50 atoms): 412 to 626 s each on 16 vCPUs (AMD EPYC, Intel Xeon).", "r²SCAN+rVV10 points that relax a cluster, with the search for lower states, in the DFT code (50 atoms): 367 s on 16 vCPUs (AMD EPYC).", "PBEsol points that relax a cluster, with the search for lower states (first steps chosen on PET-OMat-S v1.0.0, corrected to them), in the DFT code (50 atoms): 78 s on 16 vCPUs (AMD EPYC).", "rev-vdW-DF2 points that relax a cluster, with the search for lower states (first steps chosen on PET-OMat-S v1.0.0, corrected to them), in the DFT code (50 atoms): 218 s on 16 vCPUs (Intel Xeon).", "r²SCAN+rVV10 single points of a cluster lifted off its slab, with the search for lower states, in the DFT code, 2 runs (3 atoms): 59 to 239 s each on 8 vCPUs (AMD EPYC, AMD EPYC 9755).", "PBEsol points that relax a cluster, with the search for lower states, in the DFT code (50 atoms): 260 s on 16 vCPUs (Intel Xeon).", "rev-vdW-DF2 points that relax a cluster, with the search for lower states, in the DFT code (50 atoms): 334 s on 16 vCPUs (Intel Xeon)."]}